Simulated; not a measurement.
{"formula": "MgGa2P2", "space_group": "P6_3/mmc", "property": "orbital make-up of the electronic states", "method": {"name": "r²SCAN, with Löwdin's projections of the states", "program": "our DFT code", "known_error": "In our tests on 61 crystals, our DFT code and VASP agreed within 0.05 eV on a centre and 1 point on a share nine times in ten, but another choice of orbitals often changes a share by 10 to 60% of itself, and typically moves a centre by 0.1 eV, or by 0.3 for an early metal's d and 0.7 for a metal's p."}, "notes": ["Our DFT code projects the states on free atoms' orbitals, made orthogonal by Löwdin's method, and our own script averages over energy, so counts and shares are approximate.", "A shell's centre is the mean energy of the middle 80% of its filled states, over all its element's atoms, and its marks are the means around their 10% and 90% points. Its count includes its share of the bonds, so a formally empty shell has one too.", "Energies are from the Fermi level, and states are counted down to −17 eV. A shell may have gaps between its marks, so its centre is a mean and needn't be a level. Weight in a distant band can pull a mark far out, and the centre too.", "Densities of states are of both spins, and are converged to about 5%, except beside narrow peaks and in dips. Those at the Fermi level are averaged over about 0.1 eV, so beside a steep edge they take in its tail.", "The rest of the states lies in shells that aren't named, such as most elements' outer s, or in no orbital, as between the atoms. Most metals' empty p shells aren't projected on, so their neighbours' counts and shares take in part of that weight."], "values": {"filled_shells": {"Ga 4s": {"electrons_per_atom": 1.1, "centre_eV": -7.34, "lower_mark_eV": -12.3, "upper_mark_eV": -3.1}, "Ga 4p": {"electrons_per_atom": 1.9, "centre_eV": null, "lower_mark_eV": null, "upper_mark_eV": -1.7}, "P 3p": {"electrons_per_atom": 4.2, "centre_eV": -3.66, "lower_mark_eV": -7.0, "upper_mark_eV": -1.6}}, "states_at_the_fermi_level_per_eV_per_atom": 0.052, "mean_states_per_eV_per_atom_in_ranges_from_the_fermi_level": {"−1.5 to 0 eV": 0.15, "−0.3 to 0 eV": 0.046, "0 to 0.3 eV": 0.054, "0 to 1.5 eV": 0.17}, "shares_at_the_fermi_level_percent": {"P 3p": 40, "Ga 4s": 21, "Ga 4p": 14, "the rest": 25}, "states_at_the_fermi_level_per_eV_per_atom_of_its_element": {"Ga 4s": 0.027, "Ga 4p": 0.018, "P 3p": 0.052}}, "structure": {"cell": {"a": 3.736, "c": 15.901}, "sites": [["Mg", "2a", 0, 0, 0], ["Ga", "4f", "1/3", "2/3", 0.173], ["P", "4f", "1/3", "2/3", 0.6063]], "relaxed_in": "r²SCAN", "starting_structure": "a guess, made by putting other elements into another crystal's structure, and relaxing or resizing it with learned potentials"}, "ground_state": {"method": "r²SCAN", "program": "our DFT code", "energy_above_hull_meV_per_atom": 73, "magnetic_order": "none"}, "notes_on_the_results": {"notes": ["Part of Ga 4p lies far down, among the s bands, which pull its lower mark down to −11.7 eV, and can pull its centre too, which comes out at −5.22 eV, so neither is given as a value.", "Within 1.5 eV of the Fermi level the density of states, per eV and atom and averaged over about 0.1 eV, is highest (0.39) at −1.40 eV. Within 1.5 eV of the Fermi level it is lowest (0.045) at −0.20 eV."]}, "run_times": {"this_property": ["Our DFT code, r²SCAN single point with density of states (10 atoms, 363 k-points, 2,000-point k-mesh for the density of states): 18 s on 16 vCPUs (Intel Xeon)."]}}